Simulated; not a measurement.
{"formula": "MgAl4O7", "space_group": "C2/c", "property": "dielectric response", "method": {"name": "r²SCAN perturbation theory, at 0 K", "program": "dft", "known_error": "In our tests against measurements, in r²SCAN, electronic permittivities of main-group and closed-shell compounds were typically 4% too high (65 crystals)."}, "notes": ["The indices and the reflectance, at normal incidence, hold well below the gap and above the vibrations, and the polarisability is by Clausius and Mossotti's relation. A single permittivity is a mean over directions, and the single index and the reflectance follow from the mean electronic permittivity. The principal indices are listed lowest first, and the birefringence is their spread.", "Tensors have x along a and y in the plane of a and b, and a Born tensor is that of the atom at its site's listed position, with a row for each direction of the field. An element's sites are numbered in the structure's order.", "The listed frequencies are harmonic, at Γ and transverse, with each degenerate set given once. Stability away from Γ wasn't calculated.", "The remaining notes are on the crystal's structure and ground state.", "The gap in r²SCAN is typically 20 to 30% too narrow, by our tests."], "caution": "Some of these results are doubtful; see the notes after them.", "structure": {"cell": {"a": 12.331, "b": 8.648, "c": 5.273, "beta": 105.94}, "sites": [["Mg", "4e", 0, 0.2132, 0.25], ["Al", "8f", 0.1203, 0.4377, 0.7106], ["Al", "8f", 0.1509, 0.0832, 0.8284], ["O", "4e", 0, 0.4599, 0.25], ["O", "8f", 0.1067, 0.2442, 0.6259], ["O", "8f", 0.1078, 0.0786, 0.12], ["O", "8f", 0.1988, 0.4428, 0.0522]], "relaxed_in": "r²SCAN", "starting_structure": "a guess, made by putting other elements into another crystal's structure, and relaxing or resizing it with learned potentials"}, "values": {"static_permittivity": null, "electronic_permittivity": 2.69, "ionic_permittivity": null, "refractive_index": 1.64, "principal_refractive_indices": [1.63, 1.632, 1.656], "birefringence": 0.026, "reflectance_below_the_gap": 0.059, "electronic_polarisability_Å3_per_formula_unit": 11.6, "static_permittivity_tensor": null, "electronic_permittivity_tensor": [[2.67, 0, 0.02], [0, 2.66, 0], [0.02, 0, 2.73]], "born_charges_e": [{"site": "Mg", "mean": 2.06, "tensor": [[1.88, 0, 0.03], [0, 2.14, 0], [0.04, 0, 2.15]]}, {"site": "Al1", "mean": 2.68, "tensor": [[2.63, -0.01, 0.08], [0.04, 2.51, -0.02], [0.08, -0.1, 2.89]]}, {"site": "Al2", "mean": 2.62, "tensor": [[2.58, -0.13, 0.06], [-0.09, 2.56, -0.13], [0.07, 0.03, 2.72]]}, {"site": "O1", "mean": -1.91, "tensor": [[-2.03, 0, -0.11], [0, -1.66, 0], [-0.04, 0, -2.04]]}, {"site": "O2", "mean": -1.78, "tensor": [[-1.33, 0.08, -0.16], [0.05, -2.26, 0.11], [-0.15, 0.13, -1.74]]}, {"site": "O3", "mean": -1.78, "tensor": [[-1.71, 0.12, 0.22], [0.13, -1.67, 0.23], [0.2, 0.24, -1.96]]}, {"site": "O4", "mean": -1.82, "tensor": [[-2.1, 0.28, -0.17], [0.23, -1.38, -0.17], [-0.21, -0.16, -1.96]]}], "infrared_active_frequencies_cm-1": [38, 169, 202, 240, 252, 275, 279, 290, 314, 319, 343, 345, 361, 376, 411, 455, 458, 466, 552, 586, 602, 664, 682, 688, 723, 744, 747, 767, 775, 810, 825, 874, 917], "permittivity_that_each_adds": null, "other_optical_frequencies_cm-1": [138, 143, 155, 172, 187, 196, 217, 247, 275, 282, 287, 309, 325, 364, 366, 401, 441, 457, 471, 482, 485, 571, 578, 649, 661, 677, 705, 707, 731, 741, 764, 775, 812, 816, 876, 924], "highest_polar_longitudinal_frequency_cm-1": 995}, "measured": ["Measured on MgAl4O7 (spinel, Fd-3m): refractive index 1.724 (at 589 nm, synthetic, alumina-rich)."], "ground_state": {"method": "r²SCAN", "program": "dft", "energy_above_hull_meV_per_atom": 54, "magnetic_order": "none"}, "notes_on_the_results": {"notes": ["The static permittivity is too unsure to count as a result. It rests on a polar vibration so soft, at 38 cm⁻¹, that a small error in the forces would change it by more than a fifth. As calculated, the static permittivity would be 5.41 along b, and from 6.06 to 144 in the plane of a and c, with a mean of 51.9. The polar vibrations' mean frequency, weighted by what each adds and taken over inverse squares, is only roughly 39 cm⁻¹.", "The lowest optical vibration's kinetic energy is 77% O and 23% Al, and the highest one's 74% O and 25% Al.", "The structure's symmetry forbids piezoelectricity."]}, "run_times": {"this_property": ["r²SCAN DFPT Γ-point phonons, permittivity and Born charges with their ground state (24 atoms, 36 k-points, 36-point k-mesh for the density and further k-points of its own for the field's response): 35 s on 16 vCPUs (AMD EPYC)."]}}